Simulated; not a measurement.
{"film": "amorphous Ga–Zn oxide (Ga:Zn = 5:1)", "defect": "a doubly ionised oxygen vacancy", "series": "Oxygen vacancies in whole cells of amorphous In–Ga–Zn oxides, from film to film", "method": "Plane-wave PAW DFT in our DFT code, at the one k-point (¼, ¼, ¼) and at the film's own fixed lattice. r²SCAN found the structures, with the middle of a smooth cutoff at 330 eV in the searches and then at 540 eV. HSE06, DD-PBE0 and HISS are single points at those structures, at 510 eV. DD-PBE0 has 1/ε∞ = 0.309 of exact exchange, by the film's calculated ε∞, and HISS is a double range-separated hybrid. An even number of electrons was relaxed without spin, and then tested for a lower magnetic state in r²SCAN, but not in the hybrids. \"HSE06, relaxed\" has each structure converged again in HSE06. The search alone was at the k-point (½, ½, ½). A site is named by the metals about its O in the perfect film. A vacancy's site is the O's place that is left over when all O are matched to those by the least movement. The vacancy was relaxed at every O, and again with each near O halfway into it. Further starts came from a learned potential, which relaxed nine hard shakes at every O, and annealed the 16 lowest sites for 16 ps at up to 900 K. The neutral vacancy was relaxed at every O and about the lowest ionised forms, with metals drawn together, but had no anneal of its own, which may raise the level. A neutral form counts only if it keeps its electrons, though one that gives them to the conduction band may lie lower. A minimum or a hop wasn't kept if its atoms that move over 0.5 Å (16 or more, for a neutral form) form a chain across the cell, and so join their own images. A glass can relax for good when it's disturbed. So at low or limiting minima the defect was undone and the film relaxed, and any gain of over 0.05 eV was added back there, and at each minimum that is nearer to that film than to the first. That test can miss a gain, so a low site may still owe some of its depth to one. It can also find a gain that a form hadn't taken, which puts that form too high. A vacancy's O was put back in its own place and in other holes, 24 of them for the lowest sites. Hops between those minima were then tried in rounds, the likeliest to carry the flow first, by nudged elastic bands, and each saddle was converged and relaxed down both sides. It gets the lesser of their gains, and lies no lower than either. A converged elastic band also joins its own ends, at its top, and a low one that failed to was run longer, with twice the images. A band can step over a narrow saddle or a gain, or pass through a minimum or a hop that spans the cell, and so may join its ends too low. A minimum's chain across the cell was counted from the first film. But once the search had ended, up to two refused minima of charge +2 were tested further, if they lay over 0.05 eV under the lowest and had no chain as counted from a film that had relaxed for good. Each was kept if it stayed that low after more tests for a gain, and also after allowing for its change against plain vacancies in a cell four times as large. A gain that those tests found was also added back at any kept minimum that is nearer to its film than to every earlier one. The long-range barrier is the top of the lowest way that was found from a site to its own periodic image, over the cell's lowest site, without the zero-point energy. The diffusivity D is that of one defect in equilibrium on the whole periodic network, as the mean of three axes. The search aims at the lowest way in any direction, so D is often that of one channel, which repeats from cell to cell. Rates are from harmonic transition-state theory with quantum modes and no thermal expansion, times Skodje and Truhlar's tunnelling factor for a parabolic barrier. A prefactor is one saddle's rate divided by exp(−barrier/kT), so it includes the zero-point energy, which the barrier leaves out. Every method's rate has r²SCAN's prefactor, in which any other mode within 15 cm⁻¹ of zero counts as 15. The modes are the whole cell's, at the search's settings. A site's share of the time includes its vibrations' free energy, and a rate from the lowest site counts only for that site's share. Only the sites and saddles that matter most were converged at 540 eV, and have their own hybrids and modes. The rest keep the search's energies, moved as those moved on average, though a hybrid can reorder them by a few tenths of an eV. A linear fit of ours, of the hybrids' energies to interatomic distances, then picked any further minima of charge +2 that a hybrid might put under the lowest, and up to three of those were converged too. One was passed over if it lay in another relaxed film, or if its own or a neighbour's undoing showed a gain in r²SCAN, or by that fit one of over half its depth in a hybrid. No value is the fit's. It also picked saddles to converge, where their assumed heights made a hybrid's way across seem too low or too high. A step's free energy is never taken as lower than that of either end. Where unconverged minima more than halved D in that way, the weightiest were converged too. A missed hop would make D too low, and a missed deeper site too high. A real film also has rarer and deeper sites than one cell, and other defects that trap, so fewer defects should move more slowly there. A formation energy has the Fermi level at the same method's conduction edge, with the atoms at rest, counts O from ½O₂ and H from ½H₂, and has Kumagai and Oba's correction for a charge's images, as the mean over the cell's converged structures at that charge. The level is the Fermi level at which the lowest forms that were found at the two charges tie, wherever they lie in the cell. It's counted from that edge, so one in the gap is negative. D is the vacancy's, as the net flow of O that it carries, and not a tracer's. D at the edge is for the Fermi level at the conduction edge, if the ionised vacancy freely becomes the cell's lowest neutral one, which is assumed not to move. That one's hops would raise it, and a lower neutral form would lower it. It leaves out the charge +1, and the change in vibrations between those two. In, Ga and Zn count as bonded to O within 2.65, 2.35 and 2.5 Å, and to H within 2.45, 2.2 and 2.25. A bond to O is broken or made if it passes that by 0.15 Å on both sides.", "film's_making": "The film is modelled by 8 cubic, periodic and stoichiometric cells of 174 atoms, with no surface and no hydrogen of their own. A learned potential cooled each from a melt, at 10 K/ps from 1,900 to 700 K, at no pressure. r²SCAN relaxed the cells to zero pressure, though a cube keeps a shear stress of about 1 GPa, and aged them: it put a vacancy (neutral, and +2) or a proton at each O, or a hydride beside each metal atom, relaxed, undid that and relaxed again, and kept any form that was over 0.04 eV lower with no O–O or metal–metal bond. A wider search can still find lower ones. A sputtered or ALD film isn't made so, and its structure may differ.", "known_errors": "An ionised vacancy's change fills much of so small a cell, so one cell's figures are rough. In six cells of different compositions, r²SCAN's search went on with more starts at every O, about 65% more hops and a longer anneal at 1,000 K. That found a lower way across in three, by 0.10 to 0.32 eV, and moved the barrier by 0.13 eV (root mean square; 9%) and D at 300 °C by 0.9 of a decade. In 12 cells the lowest site and the two weightiest saddles were converged again in a cell eight times as large, in r²SCAN at the lower cutoff and with no new search. The heights of 19 saddles moved by 0.27 eV (root mean square; 19% of the mean barrier), and by up to 0.8, while 5 didn't converge. None of those cells was of lowered density. A minimum that is nearer to several relaxed films than to the first takes the greatest of their gains, which may be too much. At the search's own sites every method takes r²SCAN's gain, which the lowest has in about a third of the cells. Some of a site's depth in a hybrid may be a gain of the film's that r²SCAN lacks. The remaining tests were of single hops in such films. At the full cutoff and with opposite finite differences, 12 hops' r²SCAN prefactors moved by 0.08 of a decade (root mean square; 20%), but the harmonic approximation itself wasn't tested. At the same structures, 31 r²SCAN barriers differed in VASP by 0.05 eV (root mean square; 6%). Against the RPA at the same structures, 36 barriers of defects with H were on average 12% lower in r²SCAN, and 7 to 8% in HSE06 and DD-PBE0, while HISS's scattered by 12%. For 24 of bare vacancies, the root mean square difference was 5% in HSE06 and DD-PBE0, 10% in r²SCAN and 14% in HISS.", "lab_check": "We found no measured barrier or rate that is known to be this defect's, so these values are unchecked. Models of films' anneals and transistors' drift that were built on like calculations have missed their tests against measurements.", "cell": {"name": "cell 1", "atoms": "Ga60 Zn12 O102", "side_Å": 12.77, "film's_density_g/cm³": 5.2, "defects_per_cm³": "5e+20"}, "search": "814 relaxations and 720 tried hops gave 670 minima and 405 saddles that were kept. Of those, 7 sites and 13 tops were converged at 540 eV and kept, which in r²SCAN at 300 °C have 98% of the defect's time and 74% of the resistance. The main ones are given.", "lowest_sites": [{"site": "O 149 (Ga3)", "film's_change": {"furthest_move": "Zn by 2.64 Å", "move_over_0.5_Å": "2 Zn, 2 Ga and 2 O", "bonds_broken": "3 Ga–O and 3 Zn–O", "bonds_made": "3 Ga–O and 3 Zn–O"}, "over_the_lowest_eV": {"r²SCAN": 0.0, "HSE06": 0.0, "DD-PBE0": 0.0, "HISS": 0.0, "HSE06, relaxed": 0.0}, "share_of_the_defect's_time_in_r²SCAN": {"100 °C": "82%", "400 °C": "68%"}, "notes": ["Here or in a minimum beside it the film itself has relaxed for good, for which 0.23 eV, from the search, was added to every method's energy."]}, {"site": "O 149 (Ga3)", "film's_change": {"furthest_move": "Zn by 2.79 Å", "move_over_0.5_Å": "5 Zn, 5 Ga and 6 O", "bonds_broken": "5 Ga–O and 9 Zn–O", "bonds_made": "6 Ga–O and 8 Zn–O"}, "over_the_lowest_eV": {"r²SCAN": 0.03, "HSE06": 0.02, "DD-PBE0": 0.07, "HISS": 0.15, "HSE06, relaxed": 0.02}, "share_of_the_defect's_time_in_r²SCAN": {"100 °C": "8%", "400 °C": "8%"}, "notes": ["Here or in a minimum beside it the film itself has relaxed for good, for which 0.70 eV, from the search, was added to every method's energy."]}], "lowest_way_across_in_r²SCAN": {"steps": 25, "sites": "O 115 (Ga3), O 131 (Ga2Zn), O 74 (Ga3), O 72 (Ga4), O 125 (Ga3), O 157 (Ga2Zn2), O 168 (Ga2Zn), O 121 (Ga2Zn), O 82 (Ga3), O 169 (Ga3), O 149 (Ga3), O 76 (Ga2Zn), O 115 (Ga3)"}, "limiting_steps": [{"step": "the film rearranges about the defect", "top": "a saddle", "sites": ["Ga3"], "O_moves_Å": 0.94, "film's_change": {"furthest_move": "Ga by 1.41 Å", "move_over_0.5_Å": "1 Ga and 1 O", "bonds_broken": "2 Ga–O", "bonds_made": "2 Ga–O"}, "moving_O's_metals": "Ga at 1.79 Å (5 O), Ga at 1.79 Å (5 O)", "atoms_within_3.5_Å_of_the_moving_O_xyz": "O 0.00 0.00 0.00; Ga -1.45 -0.54 0.90; Ga 0.58 0.90 -1.44; O -0.10 -0.14 2.56; O 2.45 0.14 -1.08; Ga 0.62 1.46 2.30; O -2.68 -0.55 -0.78; O 1.11 2.58 -0.75; O -1.35 -2.43 1.08; Ga 2.57 -1.51 -0.23; Ga -0.06 -3.00 -0.15; O -1.09 1.66 -2.36; O -0.66 -2.47 -1.84; O 0.64 -0.14 -3.14; O 1.54 -2.75 0.59; O -2.66 0.40 1.91; Ga -2.71 1.13 -1.67; O 2.31 1.81 1.81", "imaginary_wavenumber_cm⁻¹": 139, "over_the_lowest_site_eV": {"r²SCAN": 1.95, "HSE06": 1.96, "DD-PBE0": 2.01, "HISS": 2.14, "HSE06, relaxed": 1.96}, "prefactor_from_r²SCAN's_lowest_site_THz": {"100 °C": 7.1, "200 °C": 7.1, "300 °C": 7.1, "400 °C": 7.1}, "share_of_the_network's_resistance_in_r²SCAN": {"100 °C": "55%", "400 °C": "8%"}, "sets_the_barrier_in": ["r²SCAN", "HSE06", "DD-PBE0", "HSE06, relaxed"]}, {"step": "the film rearranges about the defect", "top": "a saddle", "sites": ["Ga2Zn"], "O_moves_Å": 0.6, "film's_change": {"furthest_move": "O by 1.48 Å", "move_over_0.5_Å": "7 O, 5 Ga and 3 Zn", "bonds_broken": "6 Ga–O and 5 Zn–O", "bonds_made": "4 Ga–O and 4 Zn–O"}, "moving_O's_metals": "Ga at 1.86 Å (5 O), Ga at 1.88 Å (5 O)", "atoms_within_3.5_Å_of_the_moving_O_xyz": "O 0.00 0.00 0.00; Ga 1.60 -0.93 0.23; Ga -1.37 -0.70 1.08; Ga -0.54 1.26 -2.15; O 1.06 -2.16 -1.24; O -2.70 -0.36 -0.23; O -0.97 0.21 2.69; O 2.17 -0.08 1.87; O -0.73 -2.53 1.15; O 2.79 0.07 -0.84; O -1.62 2.21 -1.00; O -1.00 -0.44 -2.83; Zn 0.91 0.96 2.78; Ga -0.30 -3.20 -0.50; Ga -2.44 -1.20 -1.87; O 1.15 1.84 -2.51; O 1.47 3.02 -0.16; Ga 2.57 1.87 -1.13", "imaginary_wavenumber_cm⁻¹": 139, "over_the_lowest_site_eV": {"r²SCAN": 1.84, "HSE06": 1.87, "DD-PBE0": 1.98, "HISS": 2.18, "HSE06, relaxed": 1.87}, "prefactor_from_r²SCAN's_lowest_site_THz": {"100 °C": 3.2, "200 °C": 2.8, "300 °C": 2.6, "400 °C": 2.5}, "share_of_the_network's_resistance_in_r²SCAN": {"100 °C": "9%", "400 °C": "30%"}}, {"step": "O moves into the vacancy", "top": "a saddle", "sites": ["Ga3", "Ga2Zn"], "O_moves_Å": 1.65, "film's_change": {"furthest_move": "O by 1.82 Å", "move_over_0.5_Å": "5 O, 1 Zn and 1 Ga", "bonds_broken": "4 Ga–O and 2 Zn–O", "bonds_made": "4 Ga–O and 1 Zn–O"}, "moving_O's_metals": "Ga at 1.77 Å (4 O), Zn at 1.80 Å (3 O)", "atoms_within_3.5_Å_of_the_moving_O_xyz": "O 0.00 0.00 0.00; Ga -0.06 1.70 -0.48; Zn 0.33 -1.63 -0.71; O -0.22 2.52 1.20; Ga -2.70 0.55 -0.48; O -1.75 1.90 -1.22; O -0.13 -2.98 0.68; O 0.94 0.23 -2.91; O -2.77 -1.29 -0.25; Ga 2.79 -0.42 1.31; O 1.36 2.58 -1.31; O 1.77 0.31 2.67; Ga 2.60 0.84 -1.71; O 3.17 0.86 0.05; O 2.52 -2.07 0.63; Ga 0.99 2.07 2.53; O -3.05 0.73 1.35", "imaginary_wavenumber_cm⁻¹": 133, "over_the_lowest_site_eV": {"r²SCAN": 1.78, "HSE06": 1.79, "DD-PBE0": 1.82, "HISS": 1.95, "HSE06, relaxed": 1.79}, "prefactor_from_r²SCAN's_lowest_site_THz": {"100 °C": 1.3, "200 °C": 1.4, "300 °C": 1.4, "400 °C": 1.5}, "share_of_the_network's_resistance_in_r²SCAN": {"100 °C": "3%", "400 °C": "17%"}}, {"step": "the film rearranges about the defect", "top": "a saddle", "sites": ["Ga2Zn", "Ga2Zn"], "O_moves_Å": 1.47, "film's_change": {"furthest_move": "O by 1.47 Å", "move_over_0.5_Å": "2 O and 1 Ga", "bonds_broken": "3 Ga–O", "bonds_made": "1 Zn–O"}, "moving_O's_metals": "Ga at 1.89 Å (5 O), Zn at 1.89 Å (4 O), Ga at 1.98 Å (5 O)", "atoms_within_3.5_Å_of_the_moving_O_xyz": "O 0.00 0.00 0.00; Ga -1.53 -0.13 -1.09; Zn 0.32 -1.08 1.52; Ga 1.45 0.10 -1.35; Ga -0.86 2.28 0.54; O -0.03 0.54 -2.45; O -2.28 1.52 -0.58; O -2.53 -1.30 0.10; O 2.74 -0.81 -0.21; O 2.32 1.59 -0.74; O -0.09 2.00 2.20; O -0.22 -3.01 1.02; O -0.84 -0.71 3.03; O 1.97 -0.99 2.66; O 0.03 3.43 -0.55", "imaginary_wavenumber_cm⁻¹": 98, "over_the_lowest_site_eV": {"r²SCAN": 2.19, "HSE06": 2.13, "DD-PBE0": 2.11, "HISS": 2.04, "HSE06, relaxed": 2.13}, "prefactor_from_r²SCAN's_lowest_site_THz": {"100 °C": 0.86, "200 °C": 1.2, "300 °C": 1.5, "400 °C": 1.7}, "share_of_the_network's_resistance_in_r²SCAN": {"100 °C": "0%", "400 °C": "0%"}, "sets_the_barrier_in": ["HISS"]}], "long-range_barrier_eV": {"r²SCAN": 1.95, "HSE06": 1.96, "DD-PBE0": 2.01, "HISS": 2.04, "HSE06, relaxed": 1.96}, "its_range_across_methods": {"eV": 0.09, "percent_of_their_mean": 5}, "that_barrier_plus_the_lowest_site's_formation_energy_eV": {"r²SCAN": 4.84, "HSE06": 5.2, "DD-PBE0": 6.35, "HISS": 6.15, "HSE06, relaxed": 5.23}, "plainly_relaxed_vacancies_over_the_lowest_site_in_r²SCAN_eV": {"least": 0.39, "median": 2.1}, "level_(+2/0)_between_the_lowest_forms,_from_the_conduction_edge_eV": {"r²SCAN": 0.01, "HSE06": -0.24, "DD-PBE0": -0.74, "HISS": -0.47, "HSE06, relaxed": -0.26}, "diffusivity": {"100 °C": {"log10_of_D_in_cm²/s": {"r²SCAN": -27.4, "HSE06": -27.6, "DD-PBE0": -28.5, "HISS": -29.9, "HSE06, relaxed": -27.5}, "range_in_decades": 2.5, "log10_of_D_at_the_edge": {"r²SCAN": -27.6, "HSE06": -34.0, "DD-PBE0": -48.3, "HISS": -42.6, "HSE06, relaxed": -34.4}}, "200 °C": {"log10_of_D_in_cm²/s": {"r²SCAN": -21.9, "HSE06": -22.1, "DD-PBE0": -22.8, "HISS": -23.9, "HSE06, relaxed": -22.0}, "range_in_decades": 2.0, "log10_of_D_at_the_edge": {"r²SCAN": -22.1, "HSE06": -27.1, "DD-PBE0": -38.4, "HISS": -33.9, "HSE06, relaxed": -27.4}}, "300 °C": {"log10_of_D_in_cm²/s": {"r²SCAN": -18.3, "DD-PBE0": -19.1}, "range_in_decades": 1.7}, "400 °C": {"log10_of_D_in_cm²/s": {"r²SCAN": -15.9, "HSE06": -16.0, "DD-PBE0": -16.5, "HISS": -17.3, "HSE06, relaxed": -16.0}, "range_in_decades": 1.4, "log10_of_D_at_the_edge": {"r²SCAN": -16.1, "HSE06": -19.5, "DD-PBE0": -27.4, "HISS": -24.3, "HSE06, relaxed": -19.7}}}, "Arrhenius_fit_of_D": {"activation_energy_eV": {"r²SCAN": 1.91, "HSE06": 1.92, "DD-PBE0": 1.98, "HISS": 2.09, "HSE06, relaxed": 1.92}, "log10_of_D0_in_cm²/s": {"r²SCAN": -1.5, "HSE06": -1.6, "DD-PBE0": -1.7, "HISS": -1.6, "HSE06, relaxed": -1.6}}, "notes": ["The defect was undone at 75 minima of charge +2, and gains of up to 0.70 eV were added back at 49 of all 670. Without that, r²SCAN's barrier in the search would be 2.50 eV and not 1.95.", "The closing checks raised the way's top by 0.13 eV in r²SCAN, and no other way was tried after that."], "run_times": ["rough r²SCAN relaxations of a search, in our DFT code, 175 runs (174 atoms): 60 to 2,478 s each on 4 vCPUs (AMD EPYC, Intel Xeon).", "rough r²SCAN searches for saddles, from guesses or nudged elastic bands, with their descents, in our DFT code, 449 runs (173 atoms): 86 to 5,713 s each on 4 vCPUs (AMD EPYC, Intel Xeon).", "rough r²SCAN searches for saddles, from guesses or nudged elastic bands, with their descents, in our DFT code, 136 runs (173 atoms): 59 to 1,791 s each on 8 vCPUs (AMD EPYC, AMD EPYC 9755, Intel Xeon).", "rough r²SCAN nudged elastic bands with twice the images, and their saddles and descents, in our DFT code, 4 runs (173 atoms): 1,241 to 3,322 s each on 8 vCPUs (AMD EPYC 9755, Intel Xeon).", "rough r²SCAN relaxations of a search, in our DFT code, 7 runs (174 atoms): 198 to 401 s each on 8 vCPUs (AMD EPYC, AMD EPYC 9755).", "rough r²SCAN searches for saddles, from guesses or nudged elastic bands, with their descents, in our DFT code, 135 runs (173 atoms): 10 to 118 s each on one H100.", "rough r²SCAN nudged elastic bands with twice the images, and their saddles and descents, in our DFT code, 2 runs (173 atoms): 91 to 99 s each on one H100.", "rough r²SCAN relaxations of a search, in our DFT code, 121 runs (174 atoms): 8 to 80 s each on one H100.", "r²SCAN relaxation and single point, in our DFT code, 7 runs (173 atoms): 13 to 18 s each on one H100.", "single points in HSE06, DD-PBE0, HISS, with the search for lower states, in our DFT code, 20 runs (173 atoms): 37 to 63 s each on one H100.", "HSE06 relaxation and single point, in our DFT code, 7 runs (173 atoms): 19 to 27 s each on one H100.", "the whole cell's rough r²SCAN force constants, by finite differences, in our DFT code, 20 runs (173 atoms): 113 to 172 s each on one H100.", "r²SCAN saddle search and single point, in our DFT code, 9 runs (173 atoms): 13 to 18 s each on one H100.", "HSE06 saddle search and single point, in our DFT code, 13 runs (173 atoms): 23 to 35 s each on one H100.", "the molecule O₂ in each method, in our DFT code (2 atoms): 44 s on one H200.", "r²SCAN saddle search and single point, in our DFT code, 4 runs (173 atoms): 199 to 664 s each on 8 vCPUs (AMD EPYC, Intel Xeon)."]}